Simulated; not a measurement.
{"property": "local vibrational modes of a defect", "host": "polar orthorhombic HfO₂", "formula": "HfO2", "defect": "N on a site of O paired with N on a site of O", "symbol": "N_O–N_O", "charge": "+4", "space_group_of_the_host": "Pca2_1", "series": ["Local modes of N on a site of O paired with another defect, in polar orthorhombic HfO₂", "Local modes of N_O–N_O in polar orthorhombic HfO₂, by charge", "Local modes of N_O–N_O(+4) across hosts"], "method": "Every value is calculated by DFT, and not measured, in the plane-wave PAW program VASP 6.6.1, and is in the meta-GGA r²SCAN unless it's under another method's name. The cell has 96 sites, on the lattice of r²SCAN in our DFT code, with one mean-value k-point, a cutoff of 500 eV and the PAW files Hf_sv_GW, N_GW_new and O_GW_new. Its charge has a uniform background, and its forces no correction for that. Each run began with a rough one in PBEsol, from neutral atoms, whose mismatch in charge can set off a BRMIX warning there. The form and spin that it starts from were the lowest at this charge in HSE06, in a search of many sites, shapes and spins in our DFT code, on an earlier build, in which this charge is stable for some Fermi levels. That leaves out states whose carrier spreads into the host's bands. Such a search misses a lower form in about 4% of cases. r²SCAN relaxed that start, and moved each light atom (N#2 and N#1) by ±0.02 Å along three axes. The other force constants began as the perfect supercell's in r²SCAN, with guessed springs for new bonds. Those that a local mode needs were then calculated, by further moves along it, until at least 95% of it lay along calculated moves. That analysis is by our own code. To compare methods, the screened hybrid HSE06 and the GGAs PBEsol and RPBE were each set to relax the defect in that cell, and to move it there along the highest of those modes, up to three (only the highest of a degenerate set), allowing for a small change in their shape. All keep that one lattice. Each method's own would change its values. There is no dispersion term, spin–orbit coupling, temperature or zero-point expansion of the lattice.", "lab_check": "For modes of heavier atoms, r²SCAN passed a check against 45 measured lines in semiconductors, with none in an oxide. It found no mode for one. Its harmonic values of the rest were 2.0% off on average and 9% at worst, and its changes between defects in one host were 8% off, with the right sign in 269 of the 270 that were over 3%. HSE06 was about 2% off, and PBEsol and RPBE 3 to 4% too low. Over both H and heavier atoms, 45 isotope shifts were 4.6% off. Most of the measured lines were read in abstracts, reviews and tables, and no mode in a gap of the host's bands was among them.", "known_error": "In 95 defects in oxides, nitrides and other crystals with wide gaps, a cell of about twice this size changed local modes by 0.5% on average and 2.6% at most, but for one that relaxed otherwise. A 2×2×2 k-mesh changed those of about 120 defects by 0.2% on average and 3% at most. Harder PAW files at 950 eV changed 115 defects' modes by 0.5% on average and 7% at most. Moving every atom changed three defects' by at most 0.2%. A mode near a band's edge can count as local in one cell and not in another, and one can be missed if it's weakly localised, above all in a gap, or if it lies mostly on a displaced neighbour. Under 1,000 cm⁻¹ HSE06's values, which come from its forces, are now and then rough. ", "definitions": "A local mode here lies outside the perfect crystal's phonon bands (over 1% above their top, or in a gap and 2.5% clear of them), and has at least 30% of its kinetic energy on the light atoms and their neighbours. The defect's other atoms may have modes of their own, which are given apart, and only where they were calculated and lie over 2% above the bands. The point group is that of the atoms within about 3 Å of the defect, to 0.05 Å. Modes that it makes degenerate are given as one, at their mean, since the cell's shape and its k-points can split them, and can lower the point group too. Wavenumbers are harmonic unless they're called anharmonic, and are for each element's commonest isotope. Whether a mode shows in infrared absorption or Raman scattering isn't calculated. A light atom's force constants and own wavenumbers are with every other atom held, along its three principal axes, and aren't lines of a spectrum. Its quartiles are those of the wavenumbers among which its kinetic energy along that axis is shared once all atoms move. Inside the host's bands these are rough, since they rest mostly on the perfect crystal's force constants, and are no sharp lines. A small v is a vacancy.", "notes": ["In its shape's description a list of an atom's neighbours stops at twelve, so more can lie within its range of lengths."], "structure_in_r²SCAN": {"shape": "One N lies between the sites, with 1 N at 1.12 Å, 3 Hf at 2.30 to 2.86 Å and 8 O at 2.58 to 2.84 Å. One N lies 0.84 Å from a 4-fold site of O, with 1 N at 1.12 Å, 7 O at 2.26 to 2.91 Å and 3 Hf at 2.37 to 2.64 Å. A 4-fold site of O is empty, 1.25 Å from the N and 2.37 Å from the N. Those two atoms are 1.12 Å apart. Of the host's other atoms, these have drawn together: Hf–O from 3.25 to 2.32 Å.", "point_group": "C1", "atoms_Å": {"N#1": "0.000 0.000 0.000", "N#2": "-0.999 0.456 -0.224", "Hf#3": "-0.324 -1.832 -1.361", "Hf#4": "0.005 1.287 1.946", "Hf#5": "-3.073 0.912 -1.272", "Hf#6": "2.446 0.962 -1.139"}, "largest_force_left_eV/Å": 0.003}, "electrons_in_r²SCAN": {"net_spin_μB": 0, "least_gap_within_one_spin_at_the_k_point_eV": 2.24, "energies_of_other_net_spins_above_it_unrelaxed_eV": {"2 μB": 2.69}}, "top_of_the_host's_phonon_bands_in_r²SCAN": "786 cm⁻¹, from the force constants of a perfect cell of 144 sites. Those lack the long-range field of the longest longitudinal optical waves, which may lie higher, or in a gap. Without that field a gap among the optical bands can also close, and a mode in it then isn't listed.", "local_modes": [{"r²SCAN_wavenumber_cm⁻¹": 2193, "degeneracy": 1, "lies": "179% above the host's phonon bands", "motion": "It mainly stretches N#1–N#2.", "shares_of_its_kinetic_energy": {"N#2": 0.51, "N#1": 0.49}, "moves_for_a_longest_of_1": {"N#1": "0.88 -0.39 0.19", "N#2": "-0.90 0.40 -0.20"}, "changes_of_bonds_with_those_moves": {"N#1–N#2": 1.98, "N#2–Hf#5": -0.95, "N#2–Hf#4": 0.4, "N#2–Hf#3": 0.49, "N#1–Hf#6": -0.54}, "isotopes_in_r²SCAN": [{"change": "¹⁵N in place of ¹⁴N at N#2 and N#1", "wavenumber_cm⁻¹": 2119, "shift_cm⁻¹": -74.1}], "by_method_cm⁻¹": {"r²SCAN": 2193, "HSE06": 2339, "PBEsol": 2104, "RPBE": 2098}, "methods'_range_as_%_of_their_mean": 11.0}], "light_atoms_in_r²SCAN": [{"atom": "N#2", "neighbours_Å": {"N#1": 1.121, "Hf#5": 2.368, "Hf#4": 2.531, "Hf#3": 2.642}, "principal_axes": [{"axis": "-0.90 0.39 -0.20", "force_constant_eV/Å²": 127.9, "own_wavenumber_cm⁻¹": 1576, "quartiles_cm⁻¹": [240, 2190, 2190]}, {"axis": "0.07 0.57 0.82", "force_constant_eV/Å²": 8.14, "own_wavenumber_cm⁻¹": 398, "quartiles_cm⁻¹": [380, 390, 410]}, {"axis": "0.44 0.72 -0.54", "force_constant_eV/Å²": 3.21, "own_wavenumber_cm⁻¹": 250, "quartiles_cm⁻¹": [210, 240, 270]}]}, {"atom": "N#1", "neighbours_Å": {"N#2": 1.121, "Hf#3": 2.305, "Hf#4": 2.333, "Hf#6": 2.865}, "principal_axes": [{"axis": "-0.89 0.40 -0.19", "force_constant_eV/Å²": 122.5, "own_wavenumber_cm⁻¹": 1542, "quartiles_cm⁻¹": [240, 390, 2190]}, {"axis": "0.13 0.65 0.75", "force_constant_eV/Å²": 14.7, "own_wavenumber_cm⁻¹": 534, "quartiles_cm⁻¹": [520, 540, 560]}, {"axis": "0.43 0.65 -0.63", "force_constant_eV/Å²": 3.21, "own_wavenumber_cm⁻¹": 250, "quartiles_cm⁻¹": [200, 220, 260]}]}], "bonds_by_method_Å": {"N#1–N#2": {"r²SCAN": 1.121, "HSE06": 1.108, "PBEsol": 1.135, "RPBE": 1.135}}, "host_crystal": {"primitive_cell_Å": ["0.0000 5.0301 0.0000", "0.0000 0.0000 5.0588", "5.2461 0.0000 0.0000"], "supercell_matrices": {"96 sites": [[0, 0, 2], [1, 2, 0], [-2, 0, 1]]}}, "run_times": ["r²SCAN relaxation, force constants and local modes, in VASP, in the small cell (96 atoms): 2,127 s on 32 vCPUs (Intel Xeon).", "HSE06 relaxation and displacements, in VASP, in the small cell (96 atoms): 5,915 s on 32 vCPUs (Intel Xeon).", "PBEsol relaxation and displacements, in VASP, in the small cell (96 atoms): 1,403 s on 16 vCPUs (AMD EPYC).", "RPBE relaxation and displacements, in VASP, in the small cell (96 atoms): 1,875 s on 16 vCPUs (Intel Xeon).", "r²SCAN single point at another spin, in VASP, in the small cell (96 atoms): 313 s on 32 vCPUs (Intel Xeon)."]}